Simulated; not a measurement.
{"formula": "Ti6BBi2", "space_group": "P-62m", "property": "orbital make-up of the electronic states", "method": {"name": "r²SCAN, with Löwdin's projections of the states", "program": "our DFT code", "known_error": "In our tests on 61 crystals, our DFT code and VASP agreed within 0.05 eV on a centre and 1 point on a share nine times in ten, but another choice of orbitals often changes a share by 10 to 60% of itself, and typically moves a centre by 0.1 eV, or by 0.3 for an early metal's d and 0.7 for a metal's p."}, "notes": ["Our DFT code projects the states on free atoms' orbitals, made orthogonal by Löwdin's method, and our own script averages over energy, so counts and shares are approximate.", "A shell's centre is the mean energy of the middle 80% of its filled states, over all its element's atoms, and its marks are the means around their 10% and 90% points. Its count includes its share of the bonds, so a formally empty shell has one too.", "Energies are from the Fermi level, and states are counted down to −17 eV. A shell may have gaps between its marks, so its centre is a mean and needn't be a level. Weight in a distant band can pull a mark far out, and the centre too.", "Densities of states are of both spins, and are converged to about 5%, except beside narrow peaks and in dips. Those at the Fermi level are averaged over about 0.1 eV, so beside a steep edge they take in its tail.", "The rest of the states lies in shells that aren't named, such as most elements' outer s, or in no orbital, as between the atoms. Most metals' empty p shells aren't projected on, so their neighbours' counts and shares take in part of that weight.", "These states are calculated without spin–orbit coupling, which would split Bi 6p."], "values": {"filled_shells": {"Ti 3d": {"electrons_per_atom": 3.0, "centre_eV": -1.56, "lower_mark_eV": -4.2, "upper_mark_eV": -0.4}, "B 2p": {"electrons_per_atom": 2.8, "centre_eV": -2.69, "lower_mark_eV": -4.1, "upper_mark_eV": -2.0}, "Bi 6s": {"electrons_per_atom": 1.6, "centre_eV": -12.1, "lower_mark_eV": -12.8, "upper_mark_eV": -9.6}, "Bi 6p": {"electrons_per_atom": 3.8, "centre_eV": -3.82, "lower_mark_eV": -5.4, "upper_mark_eV": -1.9}}, "states_at_the_fermi_level_per_eV_per_atom": 0.34, "mean_states_per_eV_per_atom_in_ranges_from_the_fermi_level": {"−1.5 to 0 eV": 0.97, "−0.3 to 0 eV": 0.42, "0 to 0.3 eV": 0.58, "0 to 1.5 eV": 0.91}, "shares_at_the_fermi_level_percent": {"Ti 3d": 88, "Bi 6p": 6, "B 2p": 2, "the rest": 4}, "states_at_the_fermi_level_per_eV_per_atom_of_its_element": {"Ti 3d": 0.44, "B 2p": 0.049, "Bi 6s": 0.003, "Bi 6p": 0.096}}, "structure": {"cell": {"a": 7.121, "c": 3.588}, "sites": [["Ti", "3f", 0.3623, 0, 0], ["Ti", "3g", 0.7827, 0, 0.5], ["B", "1a", 0, 0, 0], ["Bi", "2d", "1/3", "2/3", 0.5]], "relaxed_in": "r²SCAN", "starting_structure": "a guess, made by putting other elements into another crystal's structure, and relaxing or resizing it with learned potentials"}, "ground_state": {"method": "r²SCAN", "program": "our DFT code", "energy_above_hull_meV_per_atom": 0, "magnetic_order": "none"}, "notes_on_the_results": {"notes": ["Within 1.5 eV of the Fermi level the density of states, per eV and atom and averaged over about 0.1 eV, is highest (2.00) at −1.05 eV. It stays above half of that from −1.23 to −0.78 eV. Within 1.5 eV of the Fermi level it is lowest (0.34) at the Fermi level."]}, "run_times": {"this_property": ["Our DFT code, r²SCAN single point with density of states (9 atoms, 360 k-points, 2,178-point k-mesh for the density of states): 21 s on 16 vCPUs (AMD EPYC)."]}}